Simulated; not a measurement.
{"formula": "CaAg2P4O12", "space_group": "P4/nbm", "property": "effective masses", "method": {"name": "r²SCAN without spin–orbit coupling or phonons, as the bare bands' conductivity masses, averaged over each edge's carriers at 300 K", "program": "The DFT code and BoltzTraP2 26.3.1", "known_error": "We have no test on bands as narrow as its holes', whose masses depend strongly on the functional, and whose real carriers often hop as small polarons, while in our tests the electrons' masses of 12 semiconductors were 8% off HSE06's."}, "notes": ["A carrier's mass is the harmonic mean over directions.", "The distance to the next band is the least at one k-point, among the states within 0.1 eV of the edge.", "The remaining notes are on the crystal's structure and ground state.", "r²SCAN puts Cu's and Ag's filled d levels too high, so such a compound's gap is typically 0.8 to 1.5 eV too narrow, and can close."], "structure": {"origin_choice": 2, "cell": {"a": 9.749, "c": 5.082}, "sites": [["Ag", "4e", 0, 0, 0], ["Ca", "2a", 0.25, 0.25, 0], ["P", "8l", 0.532, 0.25, 0.5], ["O", "8m", 0.1362, 0.8638, 0.3855], ["O", "16n", 0.0443, 0.1956, 0.2691]], "relaxed_in": "r²SCAN", "starting_structure": "a guess, made by putting other elements into another crystal's structure, and relaxing or resizing it with learned potentials"}, "values": {"electron_mass_mₑ": 0.5, "electron_masses_by_direction_mₑ": {"in the ab plane": 0.52, "along c": 0.47}, "electron_density_of_states_mass_mₑ": 0.5, "effective_density_of_conduction_states_at_300_K_per_cm3": 8.8e+18, "conduction_bottom_at": "Γ", "distance_to_the_next_conduction_band_eV": 1.4, "hole_mass_mₑ": 3.5, "hole_masses_by_direction_mₑ": {"in the ab plane": 4.3, "along c": 2.5}, "hole_density_of_states_mass_mₑ": 5.3, "effective_density_of_valence_states_at_300_K_per_cm3": 3.1e+20, "valence_top_at": "Z", "distance_to_the_next_valence_band_eV": 0.05}, "ground_state": {"method": "r²SCAN", "program": "dft", "energy_above_hull_meV_per_atom": 7, "magnetic_order": "none"}, "run_times": {"this_property": ["r²SCAN single point with band energies, 6 runs (38 atoms, 24 k-points): from 12 s (bands at 11 k-points) to 82 s (bands at 320 k-points) on 16 vCPUs (AMD EPYC), summing to 4.6 min.", "BoltzTraP2, band interpolation and Boltzmann transport (38 atoms, 5 bands, 316 irreducible k-points): 6 s on 4 vCPUs (Intel Xeon).", "Together these used 73 vCPU-minutes."]}}